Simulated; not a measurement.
{"material": "I4/mmm Ba₄Sb₂O(001) on F-43m GaP(110)", "family": "junctions of semiconductors and insulators", "design": {"substrate": "GaP", "film": "Ba4Sb2O", "fit": 1}, "method": "One abrupt interface between two stoichiometric slabs in vacuum, at 0 K, with the film strained to the substrate. Indices are on the axes of each space group's standard setting. Each crystal was relaxed beforehand in r²SCAN+rVV10 in VASP. The learned potential PET-MAD ranked its faces and endings, and with D3 chose the arrangement, and but for magnetic metals and some other magnets set the film's thinning and inner displacements and each slab's far face, which DFT holds as they are. r²SCAN+rVV10 in our DFT code (PAW, 480 eV, dipole correction) relaxed up to 6 Å on each side of the interface, and the same atoms of each slab alone, for up to three pairs of endings. The values are those of the pair with the highest work of separation less the cost of its two cuts, which is the potential's less what the bare slabs gain in DFT. Band edges are those of the unstrained bulk crystals in HSE06, plus any spin–orbit shift from r²SCAN in VASP, lined up by the atoms' potentials in each slab's middle, and followed to the interface along any field there.", "check_against_measurements": {"summary": "The valence offsets were compared with published measurements on 103 pairs, whatever face was measured, and the conduction offsets on 40, many of them derived from measured gaps. They were 0.91 and 0.93 eV off (root mean square). Half of the valence offsets were within 0.38 eV, but 19 missed by over 1 eV, and the worst by 3.9 eV. Sorted afterwards, those with a face that is said to be made neutral by a partly filled plane, or with a warning of a field, did no better than predicting no change, and those with a gap of over 6 eV were about 1.2 eV off. The work and the dipole are unchecked. About a fifth of the library was added after this comparison: most of its magnets, ordered alloys and semimetals, every crystal of over 24 atoms, and those with Pr, Nd or a noble gas.", "properties": {"valence offset": {"bar": "missed, with a mean error in a change of 0.92 eV, against a bar of 0.35 and 1.76 for predicting no change", "least_change_taken_as_resolved": "0.95 eV"}, "conduction offset": {"bar": "missed, with a mean error in a change of 0.70 eV, against a bar of 0.35 and 1.42 for predicting no change", "least_change_taken_as_resolved": "0.95 eV"}}}, "known_limit": "Our DFT code often warns that a k-mesh, which is shifted off Γ, lacks the crystal's symmetry. For 107 bulk crystals with that warning, the HSE06 gaps were within 0.1 eV of VASP's. Its effect on the slabs is untested.", "warnings": ["Nothing tests how far the two crystals would react in time, or whether this interface could be grown. Other faces, endings or oxygen contents can give very different values."], "caution": "Some of these results are doubtful; see the notes after them.", "substrate": {"formula": "GaP", "space_group": "F-43m", "lattice_lengths_A": [5.434, 5.434, 5.434], "face": "(110)", "cells_in_the_ending": 1, "outer_planes_before_relaxing": "GaP, GaP at 1.9 Å", "on_the_relaxed_bare_face": "each element's outermost atom lies at a depth of 0.0 Å for P and 0.6 Å for Ga", "hse06_gap_eV": 2.21, "r2scan_rvv10_gap_without_spin_orbit_coupling_eV": 1.79, "spin_orbit_coupling_included": true, "bare_ionisation_energy_eV": 5.75, "bare_electron_affinity_eV": 3.53}, "film": {"formula": "Ba4Sb2O", "space_group": "I4/mmm", "lattice_lengths_A": [5.251, 5.251, 18.231], "face": "(001)", "cells_in_the_ending": 1, "outer_planes_before_relaxing": "Ba, Sb at 0.6 Å", "on_the_relaxed_bare_face": "each element's outermost atom lies at a depth of 0.0 Å for Ba, 0.5 Å for Sb and 2.6 Å for O", "note": "The lattice lengths are the unstrained crystal's, and the bare levels the strained film's.", "hse06_gap_eV": 0.96, "r2scan_rvv10_gap_without_spin_orbit_coupling_eV": 0.91, "spin_orbit_coupling_included": true, "bare_ionisation_energy_eV": 3.5, "bare_electron_affinity_eV": 2.54}, "fit": "3 cells of Ba₄Sb₂O(001) on 4 of GaP(110), with [1-10] along [1-10], in 83.5 Å² and 143 atoms; the film is strained by +3.5% and −2.4% in the plane and −0.1% along its normal", "values": {"valence_offset_eV": 0.88, "conduction_offset_eV": -0.38, "work_of_separation_J_per_m2": 0.6, "shortest_distance_across_A": 2.82, "interface_dipole_eV": -1.37, "alignment": "straddling (type I), with the lower conduction edge in Ba₄Sb₂O and the higher valence edge in Ba₄Sb₂O"}, "standard_errors": {}, "definitions": {"valence_offset_eV": "The film's valence edge less the substrate's.", "conduction_offset_eV": "The film's conduction edge less the substrate's.", "work_of_separation_J_per_m2": "The energy to part the interface into two relaxed slabs, with the film still strained.", "shortest_distance_across_A": "The shortest distance between an atom of the substrate and one of the film.", "interface_dipole_eV": "How far joining raises the film's levels against the substrate's, from where a common vacuum level puts them."}, "search": ["the learned potential PET-MAD, with D3's dispersion, relaxed 32 placings, and has a work of separation of 0.59 J/m² for this one", "GaP ends, before relaxing and in one cell of its face, in GaP, GaP at 1.9 Å", "Ba₄Sb₂O ends, before relaxing and in one cell of its face, in Ba, Sb at 0.6 Å"], "other_endings": [], "bonding": "shortest distance across 2.82 Å (Sb–Ga, the film's atom first); contacts within 1.17 times their covalent radii and 0.7 Å of both atoms' shortest: Sb–Ga 2.4 per nm² at 2.82–2.87 Å, Ba–P 8.4 per nm² at 3.22–3.74 Å, Ba–Ga 2.4 per nm² at 3.24–3.35 Å", "structure": {"cell_A": [[-7.685, 0.0, 0.0], [-3.843, -10.869, 0.0], [0.0, 0.0, 57.6]], "symbols": "Ga P Ga P Ga P Ga P Ga P Ga P Ga P Ga P Ga P Ga P Ga P Ga P Ga P Ga P Ga P Ga P Ga P Ga P Ga P Ga P Ga P Ga P Ga P Ga P Ga P Ga P Ga P Ga P Ga P Ga P Ga P Ga P Ga P Ga P Ga P Ga P Ga P Ga P Ga P Ga P Ba Sb Ba Ba O Sb Ba Ba Sb Ba Ba O Sb Ba Ba Sb Ba Ba O Sb Ba Ba Sb Ba Ba O Sb Ba Ba Sb Ba Ba O Sb Ba Ba Sb Ba Ba O Sb Ba Ba Sb Ba Ba O Sb Ba Ba Sb Ba Ba O Sb Ba Ba Sb Ba Ba O Sb Ba", "substrate_atoms": 80, "positions_from_the_learned_potential_A": [[-5.77, -3.1, 7.27], [-7.69, -4.23, 6.67], [-7.69, -5.43, 8.72], [-5.77, -1.36, 8.8], [-5.76, -2.73, 10.73], [-7.69, -4.1, 10.69], [-7.69, -5.43, 12.63], [-5.76, -1.36, 12.63], [-5.76, -2.72, 14.55], [-7.69, -4.08, 14.55], [-7.69, -5.43, 16.47], [-5.76, -1.36, 16.47], [-5.76, -2.72, 18.39], [-7.69, -4.08, 18.39], [-7.69, -5.41, 20.36], [-5.78, -1.38, 20.31], [-5.85, -2.69, 22.28], [-7.69, -4.15, 22.41], [-7.69, -5.69, 24.32], [-5.82, -1.4, 24.24], [-1.93, -3.1, 7.27], [-3.85, -4.23, 6.67], [-3.84, -5.43, 8.72], [-1.92, -1.36, 8.8], [-1.92, -2.73, 10.73], [-3.84, -4.1, 10.69], [-3.84, -5.43, 12.63], [-1.92, -1.36, 12.63], [-1.92, -2.72, 14.55], [-3.84, -4.08, 14.55], [-3.84, -5.43, 16.47], [-1.92, -1.36, 16.47], [-1.92, -2.72, 18.39], [-3.84, -4.08, 18.39], [-3.84, -5.43, 20.27], [-1.91, -1.38, 20.32], [-1.83, -2.7, 22.27], [-3.85, -3.98, 22.16], [-3.85, -5.79, 23.53], [-1.87, -1.4, 24.24], [-5.77, -8.53, 7.27], [-7.69, -9.67, 6.67], [-7.69, -10.87, 8.72], [-5.77, -6.79, 8.8], [-5.76, -8.17, 10.73], [-7.69, -9.53, 10.69], [-3.84, 0.0, 12.63], [-5.76, -6.79, 12.63], [-5.76, -8.15, 14.55], [-7.69, -9.51, 14.55], [-3.84, 0.0, 16.47], [-5.76, -6.79, 16.47], [-5.76, -8.15, 18.39], [-7.69, -9.51, 18.39], [-3.84, -0.03, 20.28], [-5.77, -6.78, 20.3], [-5.73, -8.15, 22.19], [-7.69, -9.5, 22.21], [-3.84, -0.51, 23.58], [-5.72, -6.96, 24.22], [-9.61, -8.53, 7.27], [-3.85, -9.67, 6.67], [-3.84, -10.87, 8.72], [-9.61, -6.79, 8.8], [-9.61, -8.17, 10.73], [-3.84, -9.53, 10.69], [0.0, 0.0, 12.63], [-9.61, -6.79, 12.63], [-9.61, -8.15, 14.55], [-3.84, -9.51, 14.55], [0.0, 0.0, 16.47], [-9.61, -6.79, 16.47], [-9.61, -8.15, 18.39], [-3.84, -9.51, 18.39], [-0.0, -0.01, 20.31], [-9.6, -6.78, 20.3], [-9.64, -8.15, 22.19], [-3.84, -9.52, 22.23], [-3.85, -10.73, 24.25], [-9.66, -6.96, 24.22], [-3.85, -6.02, 50.93], [-7.7, -6.02, 50.38], [-5.78, -7.83, 47.97], [-5.77, -4.21, 47.97], [-3.85, -6.01, 48.3], [-7.7, -6.02, 45.35], [-3.86, -6.02, 44.75], [-7.7, -6.02, 41.85], [-3.86, -6.02, 41.25], [-5.78, -4.21, 38.75], [-5.78, -7.83, 38.75], [-7.7, -6.02, 38.75], [-3.86, -6.02, 36.25], [-7.7, -6.02, 35.65], [-3.86, -6.02, 32.75], [-7.7, -6.02, 32.15], [-5.8, -7.88, 29.68], [-5.77, -4.16, 29.75], [-3.85, -6.1, 29.6], [-7.7, -5.88, 27.21], [-3.86, -6.05, 26.86], [-7.7, -9.64, 50.93], [-3.85, -9.64, 50.38], [-5.78, -0.59, 47.97], [-9.62, -7.83, 47.97], [-7.69, -9.64, 48.3], [-3.86, -9.64, 45.35], [-7.7, -9.64, 44.75], [-3.86, -9.64, 41.85], [-7.7, -9.64, 41.25], [-9.62, -7.83, 38.75], [-5.78, -0.58, 38.75], [-3.86, -9.64, 38.75], [-7.7, -9.64, 36.25], [-3.86, -9.64, 35.65], [-7.7, -9.64, 32.75], [-3.86, -9.64, 32.15], [-5.72, -0.58, 29.58], [-9.6, -7.88, 29.69], [-7.7, -9.61, 30.03], [-3.84, -9.72, 26.91], [-7.74, -9.14, 25.93], [-7.7, -2.4, 50.93], [-3.85, -2.4, 50.38], [-1.93, -4.21, 47.97], [-1.93, -0.58, 47.97], [-7.69, -2.39, 48.3], [-3.86, -2.39, 45.35], [-7.7, -2.39, 44.75], [-3.86, -2.39, 41.85], [-7.7, -2.39, 41.25], [-1.94, -0.58, 38.75], [-1.94, -4.21, 38.75], [-3.86, -2.39, 38.75], [-7.7, -2.39, 36.25], [-3.86, -2.39, 35.65], [-7.7, -2.39, 32.75], [-3.86, -2.39, 32.15], [-1.95, -4.17, 29.75], [-1.96, -0.58, 29.58], [-7.7, -2.38, 29.82], [-3.85, -2.48, 27.35], [-7.7, -2.48, 26.6]], "relaxed_positions_A": [[-5.77, -3.1, 7.27], [-7.69, -4.23, 6.67], [-7.69, -5.43, 8.72], [-5.77, -1.36, 8.8], [-5.76, -2.73, 10.73], [-7.69, -4.1, 10.69], [-7.69, -5.43, 12.63], [-5.76, -1.36, 12.63], [-5.76, -2.72, 14.55], [-7.69, -4.08, 14.55], [-7.69, -5.43, 16.47], [-5.76, -1.36, 16.47], [-5.76, -2.72, 18.39], [-7.69, -4.08, 18.39], [-7.69, -5.41, 20.37], [-5.78, -1.38, 20.32], [-5.85, -2.69, 22.3], [-7.69, -4.15, 22.4], [-7.69, -5.67, 24.33], [-5.84, -1.4, 24.26], [-1.93, -3.1, 7.27], [-3.85, -4.23, 6.67], [-3.84, -5.43, 8.72], [-1.92, -1.36, 8.8], [-1.92, -2.73, 10.73], [-3.84, -4.1, 10.69], [-3.84, -5.43, 12.63], [-1.92, -1.36, 12.63], [-1.92, -2.72, 14.55], [-3.84, -4.08, 14.55], [-3.84, -5.43, 16.47], [-1.92, -1.36, 16.47], [-1.92, -2.72, 18.39], [-3.84, -4.08, 18.39], [-3.84, -5.43, 20.29], [-1.91, -1.38, 20.32], [-1.84, -2.69, 22.3], [-3.84, -3.99, 22.18], [-3.85, -5.81, 23.54], [-1.85, -1.4, 24.26], [-5.77, -8.53, 7.27], [-7.69, -9.67, 6.67], [-7.69, -10.87, 8.72], [-5.77, -6.79, 8.8], [-5.76, -8.17, 10.73], [-7.69, -9.53, 10.69], [-3.84, 0.0, 12.63], [-5.76, -6.79, 12.63], [-5.76, -8.15, 14.55], [-7.69, -9.51, 14.55], [-3.84, 0.0, 16.47], [-5.76, -6.79, 16.47], [-5.76, -8.15, 18.39], [-7.69, -9.51, 18.39], [-3.84, -0.03, 20.29], [-5.77, -6.78, 20.3], [-5.73, -8.16, 22.21], [-7.69, -9.51, 22.23], [-3.84, -0.54, 23.61], [-5.72, -6.97, 24.24], [-9.61, -8.53, 7.27], [-3.85, -9.67, 6.67], [-3.84, -10.87, 8.72], [-9.61, -6.79, 8.8], [-9.61, -8.17, 10.73], [-3.84, -9.53, 10.69], [0.0, 0.0, 12.63], [-9.61, -6.79, 12.63], [-9.61, -8.15, 14.55], [-3.84, -9.51, 14.55], [0.0, 0.0, 16.47], [-9.61, -6.79, 16.47], [-9.61, -8.15, 18.39], [-3.84, -9.51, 18.39], [-0.0, -0.01, 20.32], [-9.6, -6.78, 20.3], [-9.65, -8.16, 22.21], [-3.85, -9.52, 22.23], [-3.85, -10.72, 24.27], [-9.66, -6.96, 24.23], [-3.85, -6.02, 50.95], [-7.69, -6.02, 50.39], [-5.77, -7.84, 47.99], [-5.77, -4.21, 47.99], [-3.84, -6.02, 48.32], [-7.7, -6.02, 45.37], [-3.85, -6.02, 44.77], [-7.7, -6.02, 41.87], [-3.85, -6.02, 41.27], [-5.77, -4.21, 38.77], [-5.78, -7.83, 38.77], [-7.7, -6.02, 38.77], [-3.86, -6.02, 36.27], [-7.7, -6.02, 35.66], [-3.85, -6.02, 32.77], [-7.69, -6.02, 32.16], [-5.8, -7.88, 29.72], [-5.76, -4.17, 29.77], [-3.85, -6.11, 29.61], [-7.69, -5.89, 27.19], [-3.85, -6.03, 26.89], [-7.69, -9.64, 50.95], [-3.85, -9.65, 50.39], [-5.77, -0.59, 47.99], [-9.61, -7.83, 47.99], [-7.69, -9.64, 48.32], [-3.86, -9.64, 45.37], [-7.7, -9.64, 44.77], [-3.85, -9.64, 41.87], [-7.69, -9.64, 41.27], [-9.62, -7.83, 38.77], [-5.78, -0.59, 38.77], [-3.85, -9.64, 38.77], [-7.7, -9.64, 36.27], [-3.85, -9.64, 35.66], [-7.7, -9.64, 32.77], [-3.85, -9.64, 32.16], [-5.72, -0.58, 29.61], [-9.6, -7.88, 29.72], [-7.7, -9.6, 30.05], [-3.84, -9.72, 26.91], [-7.72, -9.19, 25.97], [-7.69, -2.4, 50.95], [-3.85, -2.4, 50.39], [-1.93, -4.21, 47.99], [-1.93, -0.59, 47.99], [-7.69, -2.39, 48.32], [-3.86, -2.4, 45.37], [-7.7, -2.4, 44.77], [-3.85, -2.4, 41.87], [-7.69, -2.4, 41.27], [-1.93, -0.59, 38.77], [-1.93, -4.21, 38.77], [-3.85, -2.4, 38.77], [-7.7, -2.4, 36.27], [-3.85, -2.4, 35.66], [-7.7, -2.4, 32.77], [-3.85, -2.4, 32.16], [-1.94, -4.17, 29.77], [-1.97, -0.58, 29.61], [-7.7, -2.37, 29.74], [-3.85, -2.48, 27.4], [-7.69, -2.45, 26.69]], "largest_force_eV_per_A": 0.052}, "notes_on_the_results": {"warnings": ["The crystals have begun to react or mix, and the values include that. These atoms have lost at least half of their shortest bonds to their own crystal, and are bonded to the other: 1 Ba of Ba₄Sb₂O (from O to Ga)."]}, "run_times": ["structure search with the learned potential PET-MAD and D3 (143 atoms): 255 s on 16 vCPUs (AMD EPYC).", "r²SCAN+rVV10 potentials and edges of a bulk crystal in our DFT code, 2 runs (2 to 7 atoms): 3 to 7 s each on 16 vCPUs (AMD EPYC).", "HSE06 band edges of a bulk crystal in our DFT code, 2 runs (2 to 7 atoms): 7 to 8 s each on 16 vCPUs (AMD EPYC, Intel Xeon).", "r²SCAN+rVV10 relaxation of a slab in our DFT code, 3 runs (63 to 143 atoms): 68 to 408 s each on 16 vCPUs (Intel Xeon).", "r²SCAN+rVV10 single point of a slab in our DFT code, 3 runs (63 to 143 atoms): 33 to 229 s each on 16 vCPUs (AMD EPYC, Intel Xeon)."]}